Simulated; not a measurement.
{"material": "amorphous Ge₂₈As₂₁S₅₁", "family": "chalcogenide glasses", "design": {"Ge": 28, "As": 21, "Sb": 0, "Si": 0, "Ga": 0, "chalcogens": {"S": 100}}, "nominal_atomic_percent": {"Ge": 28, "As": 21, "S": 51.0}, "method": "One small cell of this glass, which a learned potential quenched from the melt. r²SCAN-D3 in the DFT code relaxed the atoms without spin, in a cell whose volume the potential had set, and HSE06 was run on the result. A gap lies between a cell's highest filled and lowest empty levels at Γ. The gap without tail states leaves about four orbitals per hundred atoms out of each band. The formation energy is from the elements' crystals, with no correction. The quench is many orders of magnitude faster than any real melt's, and the glass has no hydrogen or pores, so a deposited film may be denser or lighter. This composition may crystallise or unmix when it is really melted. In tests r²SCAN-D3 lowered the potential's resting cells by 20 to 75 meV/atom, so the potential's structures are approximate.", "check_against_measurements": "None of these values has been checked against measurements.", "atoms_in_the_cell": {"As": 16, "Ge": 22, "S": 40}, "shows_crystalline_order": false, "formation_energy_ev_per_atom": -0.156, "r2scan_gap_ev": 0.745, "r2scan_gap_without_tail_states_ev": 1.822, "hse06_gap_ev": 1.047, "hse06_gap_without_tail_states_ev": 2.345, "relaxation": {"converged": true, "steps": 12, "energy_change_ev": -1.861, "largest_force_left_ev_per_angstrom": 0.045}, "structure_from_the_learned_potential": {"cubic_cell_side_angstrom": 12.792, "positions_angstrom": {"As": [[4.013, 5.361, 5.718], [3.007, 0.043, 0.733], [6.267, 6.26, 4.925], [4.919, 8.428, 3.866], [2.912, 10.556, 1.743], [0.637, 9.854, 7.105], [9.979, 9.441, 6.165], [4.857, 11.724, 4.434], [12.605, 10.539, 3.937], [5.193, 0.54, 8.502], [10.25, 1.917, 7.565], [5.495, 10.752, 11.417], [10.173, 11.052, 4.3], [8.245, 3.402, 7.485], [6.686, 10.926, 6.046], [9.736, 1.917, 10.023]], "Ge": [[0.989, 7.65, 10.237], [8.094, 4.343, 5.219], [0.829, 2.888, 5.524], [8.684, 4.11, 2.002], [0.446, 10.576, 11.031], [11.629, 3.431, 10.176], [11.473, 5.676, 7.846], [5.852, 3.282, 0.587], [1.86, 4.461, 11.913], [10.708, 12.519, 10.344], [3.957, 5.908, 1.524], [0.615, 10.486, 0.749], [4.682, 1.172, 5.399], [4.67, 9.346, 0.531], [5.908, 6.135, 8.352], [4.794, 1.366, 1.962], [5.237, 4.9, 11.482], [11.394, 4.266, 3.897], [10.949, 7.736, 12.523], [6.735, 1.553, 6.759], [3.026, 7.175, 7.208], [8.892, 10.704, 11.761]], "S": [[0.48, 11.682, 5.785], [6.217, 8.761, 2.069], [4.391, 6.997, 12.381], [11.807, 8.855, 10.355], [12.013, 8.412, 6.02], [10.991, 4.293, 1.728], [8.189, 2.676, 3.753], [2.611, 4.132, 1.209], [0.962, 6.493, 12.148], [7.112, 11.8, 12.552], [10.583, 11.962, 12.519], [1.183, 6.32, 8.407], [8.739, 8.657, 12.499], [9.935, 5.63, 4.925], [0.004, 12.322, 9.636], [6.171, 12.549, 2.821], [2.529, 9.064, 6.117], [4.96, 4.295, 7.454], [9.241, 9.047, 4.088], [8.121, 12.675, 6.214], [0.576, 5.01, 4.575], [12.743, 12.075, 2.281], [3.102, 7.291, 3.064], [3.352, 0.988, 7.227], [5.884, 4.975, 2.162], [4.392, 7.652, 8.906], [10.876, 5.487, 10.113], [7.164, 7.165, 6.815], [8.031, 2.803, 0.245], [3.42, 4.17, 10.355], [12.028, 8.861, 1.461], [2.306, 9.451, 10.351], [0.347, 2.817, 11.685], [3.786, 2.385, 3.752], [6.997, 5.512, 10.177], [9.18, 11.06, 9.56], [12.225, 3.293, 7.911], [11.608, 2.161, 4.556], [4.068, 12.548, 11.575], [5.449, 11.14, 7.92]]}}, "structure_relaxed_by_dft": {"cubic_cell_side_angstrom": 12.792, "positions_angstrom": {"As": [[3.988, 5.319, 5.666], [3.073, 0.084, 0.875], [6.328, 6.121, 5.036], [5.112, 8.282, 4.013], [2.821, 10.728, 2.021], [0.704, 10.053, 7.089], [9.933, 9.393, 6.135], [5.014, 11.512, 4.611], [12.559, 10.498, 3.851], [5.188, 0.563, 8.621], [10.19, 1.896, 7.406], [5.412, 10.706, 11.605], [10.145, 10.95, 4.222], [8.129, 3.377, 7.383], [6.794, 10.863, 6.308], [9.605, 1.997, 9.864]], "Ge": [[0.989, 7.682, 10.191], [8.146, 4.186, 5.074], [0.849, 2.787, 5.432], [8.805, 4.63, 1.789], [0.496, 10.601, 11.134], [11.401, 3.639, 9.968], [11.701, 5.74, 7.341], [5.991, 3.134, 0.524], [1.704, 4.392, 11.831], [10.755, 12.717, 10.4], [3.983, 5.932, 1.401], [0.619, 10.491, 0.873], [4.655, 1.002, 5.434], [4.613, 9.479, 0.849], [5.848, 5.885, 8.481], [5.076, 1.128, 2.008], [4.893, 4.755, 11.618], [11.472, 4.296, 3.816], [10.832, 7.718, 12.431], [6.697, 1.45, 6.803], [3.101, 7.233, 7.176], [8.841, 10.937, 11.759]], "S": [[0.495, 11.754, 5.646], [6.309, 8.89, 2.268], [4.244, 7.479, 12.618], [11.838, 8.891, 10.416], [12.062, 8.511, 6.148], [11.251, 4.435, 1.68], [8.269, 2.84, 3.416], [2.375, 4.305, 1.194], [0.949, 6.481, 12.018], [7.018, 12.107, 12.335], [10.499, 12.215, 12.56], [1.277, 6.377, 8.355], [8.728, 8.877, 12.413], [9.933, 5.551, 4.967], [0.11, 12.389, 9.829], [6.358, 12.296, 3.001], [2.591, 9.121, 6.117], [4.761, 4.218, 7.459], [9.402, 8.837, 4.041], [8.15, 12.635, 6.312], [0.588, 5.023, 4.767], [12.638, 12.129, 2.26], [3.293, 7.183, 3.222], [3.394, 1.0, 7.297], [5.772, 4.859, 2.128], [4.438, 7.555, 8.935], [10.789, 5.706, 9.649], [7.212, 6.895, 6.965], [8.201, 3.077, 0.136], [3.205, 3.811, 10.34], [12.217, 8.695, 1.315], [2.302, 9.482, 10.308], [12.765, 2.977, 11.583], [3.841, 2.122, 3.712], [6.769, 5.033, 10.264], [9.348, 11.183, 9.568], [12.117, 3.208, 7.765], [11.624, 2.174, 4.494], [3.743, 12.209, 11.611], [5.626, 11.181, 8.212]]}}, "run_times": ["a learned potential's quench at 0.5 K/ps in LAMMPS, 4 melts to a run, 4 runs (400 atoms): 6,341 to 6,609 s each on 4 vCPUs (AMD EPYC).", "a learned potential's quench of 6 small cells in LAMMPS (78 atoms): 265 s on 4 vCPUs (AMD EPYC).", "r²SCAN-D3 relaxation, 6 runs (78 to 83 atoms): 55 to 369 s each on 16 vCPUs (AMD EPYC, Intel Xeon).", "r²SCAN-D3 single point, 6 runs (78 to 83 atoms): 7 to 55 s each on 16 vCPUs (AMD EPYC, Intel Xeon).", "HSE06 single point, 6 runs (78 to 83 atoms): 19 to 87 s each on 16 vCPUs (AMD EPYC, Intel Xeon)."]}